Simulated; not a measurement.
{"material": "I4/mmm Pt₂Si(100) on P-62m SrAs(10-10)", "family": "metals on semiconductors and insulators", "design": {"substrate": "SrAs", "film": "Pt2Si", "fit": 1}, "method": "One abrupt interface between two stoichiometric slabs in vacuum, at 0 K, with the film strained to the substrate. Indices are on the axes of each space group's standard setting. Each crystal was relaxed beforehand in r²SCAN+rVV10 in VASP. The learned potential PET-MAD ranked its faces and endings, and with D3 chose the arrangement, and but for magnetic metals and some other magnets set the film's thinning and inner displacements and each slab's far face, which DFT holds as they are. r²SCAN+rVV10 in our DFT code (PAW, 480 eV, dipole correction) relaxed up to 6 Å on each side of the interface, and the same atoms of each slab alone, for up to three pairs of endings. The values are those of the pair with the highest work of separation less the cost of its two cuts, which is the potential's less what the bare slabs gain in DFT. Band edges are those of the unstrained bulk crystals in HSE06, plus any spin–orbit shift from r²SCAN in VASP, lined up by the atoms' potentials in each slab's middle, and followed to the interface along any field there.", "check_against_measurements": {"summary": "The barriers were compared with published measurements on 249 pairs, whatever face was measured and with a pair's two barriers related by its measured gap, and were 0.45 eV off for electrons and 0.53 for holes (root mean square), with the largest misses on wide gaps. Their differences between two substrates under one metal beat predicting none, though for electrons only narrowly without the gaps of over 5 eV, but those between two metals on one substrate didn't: they were 0.44 eV off against 0.38, though 70% of those measured at 0.2 eV or more had the right sign. The works were compared with those of 62 pairs, mostly from liquid drops on ceramics or glass and then raised by 28% (the median by which the solid metals' calculated surface energies exceed their liquids' measured surface tensions), and were 0.76 J/m² too high on average, most of all on nitrides, SiC and diamond, and their differences were worse than predicting none (1.04 against 0.54 J/m²). The dipole is unchecked. Where two metals' barriers were calculated to differ by 0.65 eV or more, the measured difference was typically a third of that, so a ranking of metals is the calculation's, and may not hold in real contacts. The 25 electron barriers that were calculated at 0.6 eV or less, with 1.5 eV or more for holes, were 0.5 eV too low on average. About a fifth of the library was added after this comparison: most of its magnets, ordered alloys and semimetals, every crystal of over 24 atoms, and those with Pr, Nd or a noble gas. Eleven electron barriers with those metals, seven of them Cr's, were then 0.77 eV off, or 0.43 without Cr on BN, which was 2.2 eV too low. Three more were stopped unfinished.", "properties": {"electron barrier": {"bar": "missed, with an error in a change of substrate of 0.63 eV, against a bar of 0.40 and 1.31 for predicting no change", "least_change_taken_as_resolved": "0.65 eV"}, "hole barrier": {"bar": "missed, with an error in a change of substrate of 0.80 eV, against a bar of 0.40 and 1.71 for predicting no change", "least_change_taken_as_resolved": "0.8 eV"}}, "failed": {"a barrier's change between two metals on one substrate": "an error of 0.44 eV, against a bar of 0.40 and 0.38 for predicting no change", "work of separation": "an error in a change of 1.04 J/m², against a bar of 0.45 and 0.54 for predicting no change"}}, "known_limit": "Against measurements of liquid metals on crystals with a gap, this method's works of separation did worse than predicting no change. They are those of ideal, clean faces, and can be many times the measured ones, above all on diamond, SiC and nitrides.", "warnings": ["Nothing tests how far the two crystals would react in time, or whether this interface could be grown. Other faces, endings or oxygen contents can give very different values."], "caution": "Some of these results are doubtful; see the notes after them.", "substrate": {"formula": "SrAs", "space_group": "P-62m", "lattice_lengths_A": [8.263, 8.263, 6.242], "face": "(10-10)", "cells_in_the_ending": 1, "outer_planes_before_relaxing": "SrAs₂, Sr at 0.3 Å, Sr₂As₂ at 2.5 Å", "on_the_relaxed_bare_face": "each element's outermost atom lies at a depth of 0.0 Å for Sr and 0.0 Å for As", "hse06_gap_eV": 0.57, "r2scan_rvv10_gap_without_spin_orbit_coupling_eV": 0.3, "spin_orbit_coupling_included": true, "bare_ionisation_energy_eV": 3.33, "bare_electron_affinity_eV": 2.76}, "film": {"formula": "Pt2Si", "space_group": "I4/mmm", "lattice_lengths_A": [3.938, 3.938, 5.954], "face": "(100)", "cells_in_the_ending": 1, "outer_planes_before_relaxing": "Pt₂Si, Pt₂Si at 2.0 Å", "on_the_relaxed_bare_face": "each element's outermost atom lies at a depth of 0.0 Å for Si and 0.1 Å for Pt", "note": "The lattice lengths are the unstrained crystal's, and the bare levels the strained film's.", "bare_work_function_eV": 5.44}, "fit": "2 cells of Pt₂Si(100) on 1 of SrAs(10-10), with [001] along [0001], in 51.6 Å² and 84 atoms; the film is strained by +4.9% and +4.8% in the plane and −5.5% along its normal", "values": {"electron_barrier_eV": 0.07, "hole_barrier_eV": 0.51, "work_of_separation_J_per_m2": 2.05, "shortest_distance_across_A": 2.46, "interface_dipole_eV": 2.61}, "standard_errors": {}, "definitions": {"electron_barrier_eV": "The substrate's conduction edge less the Fermi level.", "hole_barrier_eV": "The Fermi level less the substrate's valence edge.", "work_of_separation_J_per_m2": "The energy to part the interface into two relaxed slabs, with the film still strained.", "shortest_distance_across_A": "The shortest distance between an atom of the substrate and one of the film.", "interface_dipole_eV": "How far joining raises the film's levels against the substrate's, from where a common vacuum level puts them."}, "search": ["the learned potential PET-MAD, with D3's dispersion, relaxed 32 placings, and has a work of separation of 2.09 J/m² for this one", "SrAs ends, before relaxing and in one cell of its face, in SrAs₂, Sr at 0.3 Å, Sr₂As₂ at 2.5 Å", "Pt₂Si ends, before relaxing and in one cell of its face, in Pt₂Si, Pt₂Si at 2.0 Å"], "other_endings": [], "bonding": "shortest distance across 2.46 Å (Pt–As, the film's atom first); contacts within 1.17 times their covalent radii and 0.7 Å of both atoms' shortest: Pt–As 3.9 per nm² at 2.46 Å, Si–Sr 1.9 per nm² at 3.12 Å, Pt–Sr 7.8 per nm² at 3.19–3.26 Å", "structure": {"cell_A": [[6.242, 0.0, 0.0], [0.0, 8.263, 0.0], [0.0, 0.0, 51.2]], "symbols": "Sr As As Sr Sr Sr As As Sr As As Sr Sr As As Sr Sr Sr As As Sr As As Sr Sr As As Sr Sr Sr As As Sr As As Sr Sr As As Sr Sr Sr As As Sr As As Sr Pt Pt Si Pt Pt Si Pt Pt Si Pt Pt Si Pt Pt Si Pt Pt Si Pt Pt Si Pt Pt Si Pt Pt Si Pt Pt Si Pt Pt Si Pt Pt Si", "substrate_atoms": 48, "positions_from_the_learned_potential_A": [[3.12, 2.33, 6.73], [4.99, 0.03, 6.81], [1.25, 0.03, 6.82], [0.0, 5.6, 6.96], [6.24, 1.59, 9.17], [3.12, 7.09, 9.11], [4.38, 4.14, 9.01], [1.87, 4.14, 9.01], [0.0, 5.41, 11.32], [4.97, 0.0, 11.48], [1.28, 0.0, 11.48], [3.12, 2.66, 11.64], [3.12, 6.8, 13.72], [4.97, 4.13, 13.87], [1.28, 4.13, 13.87], [0.0, 1.28, 14.04], [0.0, 5.7, 16.26], [3.12, 2.93, 16.26], [4.37, 0.0, 16.26], [1.88, 0.0, 16.26], [0.0, 1.28, 18.48], [4.97, 4.13, 18.64], [1.28, 4.13, 18.64], [3.12, 6.8, 18.8], [3.12, 2.66, 20.87], [4.97, 8.26, 21.03], [1.28, 8.26, 21.03], [0.0, 5.41, 21.19], [0.0, 1.57, 23.41], [3.12, 7.06, 23.41], [4.37, 4.13, 23.41], [1.88, 4.13, 23.41], [0.0, 5.41, 25.63], [4.97, 0.0, 25.8], [1.28, 0.0, 25.8], [3.12, 2.66, 25.95], [3.12, 6.8, 28.03], [4.97, 4.13, 28.18], [1.28, 4.13, 28.18], [0.0, 1.28, 28.35], [6.24, 5.79, 30.5], [3.12, 2.9, 30.54], [4.35, 8.25, 30.56], [1.89, 8.25, 30.56], [0.0, 1.26, 32.67], [5.0, 4.16, 32.79], [1.24, 4.16, 32.79], [3.12, 6.74, 33.42], [1.76, 2.28, 44.42], [4.47, 2.28, 44.41], [3.11, 4.35, 44.47], [4.78, 4.35, 42.65], [1.45, 4.35, 42.65], [6.24, 2.28, 42.8], [1.59, 2.28, 40.85], [4.64, 2.28, 40.85], [3.11, 4.35, 40.86], [4.72, 4.36, 39.03], [1.51, 4.35, 39.03], [6.23, 2.29, 39.02], [1.69, 2.33, 37.23], [4.53, 2.33, 37.23], [3.11, 4.36, 37.06], [4.81, 4.37, 35.25], [1.42, 4.36, 35.25], [6.23, 2.34, 35.59], [1.76, 6.41, 44.42], [4.47, 6.41, 44.41], [3.11, 0.22, 44.47], [4.78, 0.22, 42.65], [1.45, 0.22, 42.65], [6.24, 6.42, 42.8], [1.59, 6.41, 40.85], [4.64, 6.41, 40.85], [3.11, 0.22, 40.86], [4.71, 0.21, 38.99], [1.51, 0.21, 38.99], [6.23, 6.41, 39.01], [1.66, 6.37, 37.19], [4.56, 6.37, 37.19], [3.11, 0.21, 37.09], [4.9, 0.22, 35.46], [1.33, 0.23, 35.46], [6.24, 6.42, 35.44]], "relaxed_positions_A": [[3.12, 2.33, 6.73], [4.99, 0.03, 6.81], [1.25, 0.03, 6.82], [0.0, 5.6, 6.96], [6.24, 1.59, 9.17], [3.12, 7.09, 9.11], [4.38, 4.14, 9.01], [1.87, 4.14, 9.01], [0.0, 5.41, 11.32], [4.97, 0.0, 11.48], [1.28, 0.0, 11.48], [3.12, 2.66, 11.64], [3.12, 6.8, 13.72], [4.97, 4.13, 13.87], [1.28, 4.13, 13.87], [0.0, 1.28, 14.04], [0.0, 5.7, 16.26], [3.12, 2.93, 16.26], [4.37, 0.0, 16.26], [1.88, 0.0, 16.26], [0.0, 1.28, 18.48], [4.97, 4.13, 18.64], [1.28, 4.13, 18.64], [3.12, 6.8, 18.8], [3.12, 2.66, 20.87], [4.97, 8.26, 21.03], [1.28, 8.26, 21.03], [0.0, 5.41, 21.19], [0.0, 1.57, 23.41], [3.12, 7.06, 23.41], [4.37, 4.13, 23.41], [1.88, 4.13, 23.41], [0.0, 5.41, 25.63], [4.97, 0.0, 25.8], [1.28, 0.0, 25.8], [3.12, 2.66, 25.95], [3.12, 6.8, 28.03], [4.97, 4.13, 28.18], [1.28, 4.13, 28.18], [0.0, 1.28, 28.35], [6.24, 5.8, 30.5], [3.12, 2.92, 30.54], [4.35, 8.26, 30.57], [1.89, 8.26, 30.57], [-0.0, 1.28, 32.68], [4.97, 4.19, 32.79], [1.26, 4.19, 32.79], [3.12, 6.81, 33.41], [1.76, 2.27, 44.43], [4.47, 2.27, 44.43], [3.11, 4.34, 44.49], [4.78, 4.34, 42.67], [1.45, 4.34, 42.66], [6.24, 2.27, 42.81], [1.59, 2.27, 40.86], [4.64, 2.27, 40.86], [3.12, 4.34, 40.87], [4.71, 4.34, 39.04], [1.52, 4.34, 39.04], [6.24, 2.26, 39.01], [1.7, 2.31, 37.24], [4.53, 2.31, 37.24], [3.12, 4.36, 37.07], [4.8, 4.35, 35.24], [1.43, 4.35, 35.24], [6.24, 2.33, 35.62], [1.76, 6.4, 44.43], [4.47, 6.4, 44.43], [3.11, 0.21, 44.49], [4.78, 0.21, 42.67], [1.45, 0.21, 42.66], [6.24, 6.41, 42.81], [1.59, 6.4, 40.86], [4.64, 6.4, 40.86], [3.12, 0.21, 40.87], [4.68, 0.2, 38.99], [1.54, 0.2, 38.99], [6.24, 6.41, 39.02], [1.65, 6.35, 37.2], [4.58, 6.35, 37.19], [3.11, 0.18, 37.05], [4.9, 0.22, 35.46], [1.33, 0.22, 35.46], [6.24, 6.41, 35.44]], "largest_force_eV_per_A": 0.02}, "notes_on_the_results": {"warnings": ["The slab of SrAs carries a field, by which its levels are put 0.13 eV higher at the interface than in its middle. The values are less sure for that."]}, "run_times": ["structure search with the learned potential PET-MAD and D3 (84 atoms): 128 s on 16 vCPUs (AMD EPYC).", "r²SCAN+rVV10 potentials and edges of a bulk crystal in our DFT code (12 atoms): 8 s on 16 vCPUs (AMD EPYC).", "HSE06 band edges of a bulk crystal in our DFT code (12 atoms): 22 s on 16 vCPUs (AMD EPYC).", "r²SCAN+rVV10 relaxation of a slab in our DFT code, 3 runs (36 to 84 atoms): 35 to 316 s each on 16 vCPUs (AMD EPYC, Intel Xeon).", "r²SCAN+rVV10 single point of a slab in our DFT code, 3 runs (36 to 84 atoms): 38 to 253 s each on 16 vCPUs (AMD EPYC)."]}